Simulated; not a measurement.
{"subject": "Diffusion of C along the coincidence interface of Mo(110) with Ti-terminated TiN(111)", "series": ["Solutes and the host's own atoms diffusing along the coincidence interface of Mo(110) with Ti-terminated TiN(111), in which the moving element changes", "Diffusion of C along interfaces of Mo (bcc), in which the liner or cap changes"], "method": "Plane-wave PAW r²SCAN, at a cutoff of 510 eV, with no spin–orbit coupling, zero-point energy, tunnelling or entropy. The periodic cell has 175 sites and one defect, 7.7 Å from its images. Its size is fixed, as are the atoms at its second interface, 13.5 Å away through the Mo and 9.6 Å on the other side. The perfect crystal's cell has 128 sites, and meshes that are about as dense. A learned potential proposed the defect's forms and the hops between them, some of several atoms at once, from 4.5 Å into the Mo, where heights are negative, to 1.0 Å beyond the interface. The guest wasn't tried on the sites of the TiN or inside that, where it may lie lower. An optimiser of ours then relaxed on r²SCAN's forces the forms that might be lowest, and the forms and saddles of the lowest routes, aiming at 0.03 eV/Å, on 4 k-points and with a Gaussian smearing of 0.25 eV. Those runs had no spin. Hops in which atoms pass from site to site in a ring round the cell were left out. Each relaxed hop was traced from end to end, in steps that move no atom by more than about 1 Å, so a short one may have no points but its ends and its top. No frequencies were calculated. Each energy is a single point on 24 k-points, with a search for lower electronic states, extrapolated from a smearing of 0.15 eV. There the program solves a few k-points and interpolates to the rest, and the search's trials take a coarser mesh. The other methods are such single points on r²SCAN's deciding structures, on 24 k-points, scaled to their own volume of Mo: PBEsol (480 eV, lengths × 0.9932) and RPBE (480 eV, lengths × 1.008). Lengths, charges and moments are r²SCAN's. A route is a chain of hops that carries C on without end, at least partly along the named direction, and its migration barrier is its highest point over that defect's lowest form. Each activation energy counts from the lowest state in its own cell, so where the interface binds the mover it can have a higher one than the crystal and still carry more. An activation energy adds the cost of forming that defect from the lowest state of C in the same cell, with the host's atoms taken from or given to the perfect crystal. C was made to travel only as an interstitial.", "known_errors": "In random cases without a gap, a second search, twice as hard and on another potential, changed the easiest direction's value by 0.03 eV on average (2% of the mean value), and by over 0.1 eV in 4 of 32, and the other direction's by 0.02 eV on average (1% of the mean value), and by over 0.1 eV in 3 of 32. In tests, mostly of metals' grain boundaries, a new search in a cell of about twice the area changed the easiest direction's value by 0.15 eV on average (8% of the mean value), and by over 0.1 eV in 7 of 12, and the other direction's by 0.13 eV on average (6% of the mean value), and by over 0.1 eV in 3 of 11. One ordered boundary or interface at 0 K isn't a real one, which is more disordered and has many routes.", "lab_check": "This sort missed its lab check, of activation energies along wires' interfaces. Differences between liners or caps were off by 0.39 eV, or 128% of their measured size. Real liners and caps are often amorphous, and ours are crystals.", "clean_interface": {"method": "r²SCAN", "surface_cells_of_wire_and_partner": [14, 13], "angle_between_their_shortest_lattice_vectors_deg": 0.8, "wire_strain_percent": 0, "partner_principal_strains_percent": [0.2, -2.7], "wire_thickness_A": 13.5, "partner_thickness_A": 9.7, "wire_atoms_in_a_full_layer": 14, "wire_atoms_added_at_the_interface": 0, "wires_outer_layers": [{"atoms": 14, "spacing_from_the_partners_first_layer_A": 2.35}], "pairs_across_the_interface": {"Mo-N": {"shortest_A": 3.59}, "Mo-Ti": {"shortest_A": 2.71, "within_3.77_A": {"pairs_per_nm2": 51.9, "mean_A": 3.07}}}, "work_of_separation_J_m2": 5.09, "work_of_parting_one_layer_within_the_wire_J_m2": 6.05, "found_by": "learned potentials' searches over translations and the number of the wire's atoms, with the lowest forms relaxed in r²SCAN. The orientation and termination were chosen, and the interface was kept sharp."}, "in_the_perfect_crystal": [{"defect": "C on a site", "searched": {"PET-MAD": {"starts": 5, "forms": 1}, "r²SCAN": {"forms": 1}}, "forms": [{"form": "A", "C": {"neighbours_A": {"Mo": [2.12, 2.12, 2.12, 2.12, 2.12]}, "next_atom_beyond_those_A": 3.42, "Voronoi_volume_A3": 13.0, "from_the_nearest_Mo_site_A": 1.31, "Bader_charge_e": -1.35}, "over_the_lowest_form_eV": {"r²SCAN": 0.0}}], "lowest_form_over_the_lowest_state_of_C_here_eV": {"r²SCAN": 1.39, "PBEsol": 1.29, "RPBE": 1.24}}, {"defect": "C as an interstitial", "searched": {"PET-MAD": {"starts": 18, "forms": 1, "paths": 9}, "r²SCAN": {"forms": 1, "paths": 1}}, "forms": [{"form": "A", "C": {"neighbours_A": {"Mo": [1.94, 1.94, 2.18, 2.18, 2.18, 2.18]}, "next_atom_beyond_those_A": 3.54, "Voronoi_volume_A3": 9.2, "Bader_charge_e": -1.55}, "over_the_lowest_form_eV": {"r²SCAN": 0.0}}], "lowest_form_over_the_lowest_state_of_C_here_eV": {"r²SCAN": 0.0, "PBEsol": 0.0, "RPBE": 0.0}, "main_hops": [{"hop": 1, "between_forms": ["A", "A"], "atoms_that_move_A": [["C", 1.58]], "C_at_the_top": {"neighbours_A": {"Mo": [1.98, 1.99, 1.99, 1.99]}, "next_atom_beyond_those_A": 2.82, "Voronoi_volume_A3": 10.2, "Bader_charge_e": -1.39}, "top_over_its_two_ends_eV": {"r²SCAN": [1.32, 1.32]}, "top_over_the_lowest_form_eV": {"r²SCAN": 1.32}}], "lowest_route_in_any_direction": {"hops_in_a_repeat": 2, "repeat_A": 3.15, "highest_hop": 1, "migration_barrier_eV": {"r²SCAN": 1.32, "PBEsol": 1.33, "RPBE": 1.24}}}], "at_the_interface": [{"defect": "C on a site", "searched": {"PET-MAD": {"starts": 44, "forms": 29}, "r²SCAN": {"forms": 4}}, "forms": [{"form": "A", "C": {"height_A": -0.29, "neighbours_A": {"Mo": [2.11, 2.27, 2.61], "Ti": [2.12, 2.18, 2.37]}, "next_atom_beyond_those_A": 2.99, "Voronoi_volume_A3": 13.6, "from_the_nearest_Mo_site_A": 1.4, "Bader_charge_e": -1.64}, "over_the_lowest_form_eV": {"r²SCAN": 0.0}}, {"form": "B", "C": {"height_A": -0.1, "neighbours_A": {"Mo": [2.02, 2.06], "Ti": [2.02, 2.06, 2.4]}, "next_atom_beyond_those_A": 2.84, "Voronoi_volume_A3": 12.6, "from_the_nearest_Mo_site_A": 1.85, "Bader_charge_e": -1.68}, "over_the_lowest_form_eV": {"r²SCAN": 0.01}}], "lowest_form_over_the_lowest_state_of_C_here_eV": {"r²SCAN": 2.9, "PBEsol": 2.87, "RPBE": 2.67}}, {"defect": "C as an interstitial", "searched": {"PET-MAD": {"starts": 224, "forms": 68, "paths": 792}, "r²SCAN": {"forms": 24, "paths": 24, "further_tops_looked_at": 5}}, "forms": [{"form": "A", "C": {"height_A": -0.03, "neighbours_A": {"Mo": [2.03, 2.06, 2.19], "Ti": [2.05, 2.05, 2.2]}, "next_atom_beyond_those_A": 2.88, "Voronoi_volume_A3": 9.2, "Bader_charge_e": -1.8}, "over_the_lowest_form_eV": {"r²SCAN": 0.0}}, {"form": "B", "C": {"height_A": -0.03, "neighbours_A": {"Mo": [2.01, 2.09, 2.18], "Ti": [2.02, 2.08, 2.21]}, "next_atom_beyond_those_A": 2.88, "Voronoi_volume_A3": 9.2, "Bader_charge_e": -1.8}, "over_the_lowest_form_eV": {"r²SCAN": 0.09}}, {"form": "C", "C": {"height_A": -0.03, "neighbours_A": {"Mo": [1.99, 2.11, 2.17], "Ti": [2.0, 2.11, 2.21]}, "next_atom_beyond_those_A": 2.89, "Voronoi_volume_A3": 9.2, "Bader_charge_e": -1.79}, "over_the_lowest_form_eV": {"r²SCAN": 0.26}}, {"form": "D", "C": {"height_A": -0.07, "neighbours_A": {"Mo": [2.01, 2.06, 2.14], "Ti": [2.03, 2.13, 2.25], "N": [2.57]}, "next_atom_beyond_those_A": 3.19, "Voronoi_volume_A3": 9.2, "Bader_charge_e": -1.79}, "over_the_lowest_form_eV": {"r²SCAN": 0.48}}, {"form": "E", "C": {"height_A": -0.03, "neighbours_A": {"Mo": [1.97, 2.14, 2.17], "Ti": [1.98, 2.14, 2.21]}, "next_atom_beyond_those_A": 2.89, "Voronoi_volume_A3": 9.3, "Bader_charge_e": -1.78}, "over_the_lowest_form_eV": {"r²SCAN": 0.5}}, {"form": "F", "C": {"height_A": -0.07, "neighbours_A": {"Mo": [1.98, 2.09, 2.12], "Ti": [2.01, 2.16, 2.24], "N": [2.56]}, "next_atom_beyond_those_A": 3.42, "Voronoi_volume_A3": 9.1, "Bader_charge_e": -1.78}, "over_the_lowest_form_eV": {"r²SCAN": 0.65}}, {"form": "G", "C": {"height_A": -0.07, "neighbours_A": {"Mo": [1.93, 2.13, 2.15], "Ti": [1.95, 2.24, 2.28]}, "next_atom_beyond_those_A": 2.59, "Voronoi_volume_A3": 9.4, "Bader_charge_e": -1.75}, "over_the_lowest_form_eV": {"r²SCAN": 1.36}}, {"form": "H", "C": {"height_A": -0.15, "neighbours_A": {"Mo": [1.96], "Ti": [1.98]}, "next_atom_beyond_those_A": 2.22, "Voronoi_volume_A3": 10.1, "Bader_charge_e": -1.7}, "over_the_lowest_form_eV": {"r²SCAN": 1.41}}, {"form": "I", "C": {"height_A": -0.05, "neighbours_A": {"Mo": [1.92, 2.18, 2.21], "Ti": [1.92, 2.23, 2.24]}, "next_atom_beyond_those_A": 2.87, "Voronoi_volume_A3": 9.5, "Bader_charge_e": -1.75}, "over_the_lowest_form_eV": {"r²SCAN": 1.52}}, {"form": "J", "C": {"height_A": -0.08, "neighbours_A": {"Mo": [1.92, 2.15, 2.17], "Ti": [1.93, 2.25, 2.34]}, "next_atom_beyond_those_A": 2.61, "Voronoi_volume_A3": 9.5, "Bader_charge_e": -1.73}, "over_the_lowest_form_eV": {"r²SCAN": 1.68}}], "lowest_form_over_the_lowest_state_of_C_here_eV": {"r²SCAN": 0.0, "PBEsol": 0.0, "RPBE": 0.0}, "main_hops": [{"hop": 1, "between_forms": ["H", "D"], "atoms_that_move_A": [["C", 1.97]], "C_at_the_top": {"height_A": -0.08, "neighbours_A": {"Mo": [1.92, 2.06], "Ti": [1.96, 2.1]}, "next_atom_beyond_those_A": 2.7, "Voronoi_volume_A3": 10.6, "Bader_charge_e": -1.62}, "top_over_its_two_ends_eV": {"r²SCAN": [0.79, 1.72]}, "top_over_the_lowest_form_eV": {"r²SCAN": 2.2}}, {"hop": 2, "between_forms": ["E", "G"], "atoms_that_move_A": [["C", 1.47]], "C_at_the_top": {"height_A": -0.09, "neighbours_A": {"Mo": [1.96, 1.99], "Ti": [2.0, 2.07]}, "next_atom_beyond_those_A": 2.67, "Voronoi_volume_A3": 10.2, "Bader_charge_e": -1.64}, "top_over_its_two_ends_eV": {"r²SCAN": [1.77, 0.9]}, "top_over_the_lowest_form_eV": {"r²SCAN": 2.27}}, {"hop": 3, "between_forms": ["F", "I"], "atoms_that_move_A": [["C", 1.44]], "C_at_the_top": {"height_A": -0.08, "neighbours_A": {"Mo": [1.92, 2.04], "Ti": [1.98, 2.09]}, "next_atom_beyond_those_A": 2.72, "Voronoi_volume_A3": 10.3, "Bader_charge_e": -1.64}, "top_over_its_two_ends_eV": {"r²SCAN": [1.65, 0.77]}, "top_over_the_lowest_form_eV": {"r²SCAN": 2.3}}, {"hop": 4, "between_forms": ["J", "C"], "atoms_that_move_A": [["C", 1.5]], "C_at_the_top": {"height_A": -0.08, "neighbours_A": {"Mo": [1.94, 2.02], "Ti": [1.97, 2.11]}, "next_atom_beyond_those_A": 2.65, "Voronoi_volume_A3": 10.3, "Bader_charge_e": -1.64}, "top_over_its_two_ends_eV": {"r²SCAN": [0.72, 2.14]}, "top_over_the_lowest_form_eV": {"r²SCAN": 2.4}}], "lowest_route_along_[-111]": {"hops_in_a_repeat": 20, "repeat_A": {"[-111]": 3.64, "[1-12]": 28.3}, "highest_hop": 4, "migration_barrier_eV": {"r²SCAN": 2.4, "PBEsol": 2.39, "RPBE": 2.25}}, "lowest_route_along_[1-12]": {"hops_in_a_repeat": 20, "repeat_A": {"[-111]": 3.64, "[1-12]": 28.3}, "highest_hop": 4, "migration_barrier_eV": {"r²SCAN": 2.4, "PBEsol": 2.39, "RPBE": 2.25}}}], "result": {"in the perfect crystal": {"carried_in_r²SCAN_by": "C as an interstitial", "activation_energy_eV": {"r²SCAN": 1.32, "PBEsol": 1.33, "RPBE": 1.24}}, "along [-111]": {"carried_in_r²SCAN_by": "C as an interstitial", "activation_energy_eV": {"r²SCAN": 2.4, "PBEsol": 2.39, "RPBE": 2.25}}, "along [1-12]": {"carried_in_r²SCAN_by": "C as an interstitial", "activation_energy_eV": {"r²SCAN": 2.4, "PBEsol": 2.39, "RPBE": 2.25}}, "segregation_energy_eV_negative_if_bound": {"r²SCAN": -2.32, "PBEsol": -2.19, "RPBE": -2.06}, "easiest_top_over_the_lowest_state_in_the_perfect_crystal_eV": {"r²SCAN": 0.08, "PBEsol": 0.2, "RPBE": 0.18}, "easiest_direction_less_the_perfect_crystal_eV": {"r²SCAN": 1.08, "PBEsol": 1.05, "RPBE": 1.0}, "agreement": "The methods agree on the sign. In r²SCAN, PBEsol and RPBE the activation energy is higher along the interface. They span 0.08 eV, or 7% of the largest.", "with_the_segregation_energy_counted": {"about": "That difference plus the segregation energy is the change in the activation energy of the flux of C, while it's dilute and in equilibrium with the perfect crystal. A strongly bound one soon fills its sites, and then gains less.", "easiest_direction_less_the_perfect_crystal_eV": {"r²SCAN": -1.24, "PBEsol": -1.14, "RPBE": -1.06}, "agreement": "The methods agree on the sign. In r²SCAN, PBEsol and RPBE that flux has a lower activation energy along the interface. They span 0.18 eV, or 15% of the largest."}, "log10_rates": {"about": "The common logarithm of (kT/h) exp(−E/kT), per second, with that activation energy as E. The prefactor is assumed, and entropies and correlation are left out, so it may be off by a few powers of ten.", "at_100_C": {"easiest direction": {"r²SCAN": -19.5, "PBEsol": -19.4, "RPBE": -17.5, "spread": 2.0}, "perfect crystal": {"r²SCAN": -4.9, "PBEsol": -5.1, "RPBE": -3.9, "spread": 1.2}}, "at_400_C": {"easiest direction": {"r²SCAN": -4.8, "PBEsol": -4.7, "RPBE": -3.7, "spread": 1.1}, "perfect crystal": {"r²SCAN": 3.3, "PBEsol": 3.2, "RPBE": 3.9, "spread": 0.7}}}}, "structures": {"of": "C as an interstitial, at the interface, relaxed in r²SCAN", "cell_A": [[7.2762, 2.5725, 0.0], [-1.819, 12.8626, 0.0], [1.4082, 1.3979, 23.1221]], "interface_at_z_A": 11.56, "symbols": "Mo Mo Mo Mo Mo Mo Mo Mo Mo Mo Mo Mo Mo Mo N N N N N N N N N N N N N Ti Ti Ti Ti Ti Ti Ti Ti Ti Ti Ti Ti Ti Mo Mo Mo Mo Mo Mo Mo Mo Mo Mo Mo Mo Mo Mo Mo Mo Mo Mo Mo Mo Mo Mo Mo Mo Mo Mo Mo Mo Mo Mo Mo Mo Mo Mo Mo Mo Mo Mo Mo Mo Mo Mo Mo Mo Mo Mo Mo Mo Mo Mo Mo Mo Mo Mo Mo Mo Mo Mo Mo Mo Mo Mo Mo Mo Mo Mo Mo Mo Mo Mo Ti Ti Ti Ti Ti Ti Ti Ti Ti Ti Ti Ti Ti N N N N N N N N N N N N N Ti Ti Ti Ti Ti Ti Ti Ti Ti Ti Ti Ti Ti N N N N N N N N N N N N N Ti Ti Ti Ti Ti Ti Ti Ti Ti Ti Ti Ti Ti C", "lowest_form_A": [[-0.44, 14.19, 22.39], [3.23, 3.9, 22.43], [2.43, 6.52, 22.39], [1.53, 9.12, 22.4], [0.56, 11.66, 22.37], [5.93, 3.9, 22.41], [5.13, 6.5, 22.4], [4.26, 9.12, 22.4], [3.32, 11.68, 22.38], [2.31, 14.2, 22.38], [7.82, 6.48, 22.42], [6.98, 9.1, 22.39], [6.07, 11.69, 22.39], [5.07, 14.22, 22.37], [0.02, 13.75, 18.85], [1.5, 11.16, 18.86], [6.19, 3.46, 18.85], [5.85, 13.73, 18.86], [7.36, 11.15, 18.87], [1.68, 6.02, 18.86], [2.94, 13.74, 18.85], [4.42, 11.15, 18.86], [5.99, 8.58, 18.86], [7.6, 6.03, 18.85], [3.03, 8.58, 18.87], [4.64, 6.02, 18.85], [3.26, 3.46, 18.85], [1.85, 2.61, 20.04], [1.47, 12.88, 20.05], [6.18, 5.19, 20.03], [5.85, 15.46, 20.05], [-0.0, 10.3, 20.05], [1.55, 7.74, 20.03], [4.77, 2.6, 20.05], [4.37, 12.88, 20.05], [5.86, 10.31, 20.04], [7.5, 7.76, 20.02], [2.92, 10.3, 20.05], [4.52, 7.74, 20.02], [3.21, 5.19, 20.02], [4.59, 14.12, 1.47], [0.95, 1.25, 1.49], [0.05, 3.84, 1.52], [6.44, 8.98, 1.49], [5.52, 11.56, 1.46], [1.86, 14.12, 1.48], [2.77, 3.83, 1.51], [1.89, 6.41, 1.5], [0.98, 8.99, 1.47], [0.05, 11.55, 1.46], [5.5, 3.83, 1.5], [4.61, 6.41, 1.51], [3.71, 8.98, 1.48], [2.78, 11.56, 1.46], [3.69, 12.85, 3.69], [5.51, 15.42, 3.7], [6.42, 5.13, 3.71], [5.51, 7.71, 3.71], [4.61, 10.28, 3.7], [0.96, 12.85, 3.69], [1.87, 2.56, 3.71], [0.96, 5.14, 3.71], [0.06, 7.7, 3.7], [-0.85, 10.28, 3.69], [4.6, 2.56, 3.7], [3.69, 5.13, 3.72], [2.78, 7.71, 3.71], [1.88, 10.28, 3.69], [2.79, 11.57, 5.92], [4.6, 14.15, 5.92], [5.5, 3.86, 5.94], [4.6, 6.43, 5.94], [3.69, 9.0, 5.94], [0.06, 11.57, 5.92], [0.96, 1.29, 5.93], [0.05, 3.86, 5.94], [6.42, 9.0, 5.94], [5.51, 11.57, 5.92], [1.87, 14.15, 5.93], [2.77, 3.86, 5.94], [1.87, 6.43, 5.94], [0.96, 9.0, 5.93], [1.88, 10.3, 8.14], [3.7, 12.86, 8.13], [4.58, 2.6, 8.14], [3.68, 5.15, 8.17], [2.77, 7.72, 8.15], [-0.84, 10.31, 8.13], [5.53, 15.46, 8.13], [6.41, 5.15, 8.17], [5.5, 7.72, 8.17], [4.61, 10.29, 8.14], [0.99, 12.89, 8.12], [1.87, 2.58, 8.17], [0.95, 5.15, 8.17], [0.04, 7.73, 8.15], [1.01, 8.98, 10.38], [2.84, 11.61, 10.35], [1.88, 14.16, 10.38], [2.75, 3.84, 10.39], [1.82, 6.39, 10.38], [5.57, 11.66, 10.4], [4.51, 14.28, 10.25], [5.49, 3.89, 10.39], [4.54, 6.4, 10.38], [3.68, 9.0, 10.4], [0.12, 11.61, 10.32], [0.99, 1.31, 10.37], [7.28, 6.4, 10.39], [6.38, 8.97, 10.39], [4.39, 12.86, 12.8], [6.0, 10.27, 12.78], [1.45, 12.86, 12.76], [3.03, 10.3, 12.78], [4.68, 7.74, 12.75], [6.19, 5.16, 12.73], [0.04, 10.26, 12.82], [1.71, 7.74, 12.76], [3.28, 5.17, 12.72], [4.69, 2.59, 12.72], [0.35, 5.17, 12.73], [1.8, 2.58, 12.72], [5.8, 15.37, 12.7], [2.95, 12.0, 13.96], [4.54, 9.45, 13.94], [0.03, 12.0, 13.95], [1.6, 9.44, 13.96], [3.19, 6.9, 13.91], [4.7, 4.31, 13.92], [5.91, 12.0, 13.98], [0.23, 6.89, 13.92], [1.78, 4.32, 13.91], [3.26, 1.72, 13.93], [6.13, 6.89, 13.91], [7.62, 4.29, 13.92], [4.36, 14.59, 13.93], [2.91, 13.73, 15.14], [4.46, 11.15, 15.16], [-0.02, 13.75, 15.12], [1.53, 11.16, 15.16], [3.1, 8.59, 15.15], [4.65, 6.03, 15.13], [5.86, 13.73, 15.17], [0.16, 8.58, 15.17], [1.71, 6.03, 15.13], [3.23, 3.45, 15.12], [6.04, 8.6, 15.14], [7.58, 6.03, 15.12], [6.16, 3.45, 15.12], [1.48, 12.88, 16.4], [3.01, 10.3, 16.41], [5.83, 15.46, 16.39], [0.07, 10.3, 16.41], [1.64, 7.73, 16.4], [3.2, 5.16, 16.38], [4.41, 12.88, 16.41], [5.96, 10.3, 16.4], [7.54, 7.73, 16.39], [1.8, 2.59, 16.38], [4.59, 7.73, 16.39], [6.14, 5.16, 16.38], [4.72, 2.59, 16.39], [1.47, 14.6, 17.66], [2.98, 12.02, 17.66], [7.63, 4.31, 17.65], [0.05, 12.02, 17.66], [1.56, 9.44, 17.65], [3.12, 6.87, 17.64], [4.4, 14.6, 17.66], [5.9, 12.01, 17.66], [7.45, 9.43, 17.65], [1.75, 4.3, 17.65], [4.51, 9.43, 17.65], [6.08, 6.87, 17.64], [4.69, 4.31, 17.65], [5.87, 13.5, 11.54]], "top_of_the_easiest_route_A": [[-0.44, 14.19, 22.39], [3.23, 3.9, 22.43], [2.43, 6.52, 22.39], [1.53, 9.12, 22.4], [0.56, 11.66, 22.37], [5.93, 3.9, 22.41], [5.13, 6.5, 22.4], [4.26, 9.12, 22.4], [3.32, 11.68, 22.38], [2.31, 14.2, 22.38], [7.82, 6.48, 22.42], [6.98, 9.1, 22.39], [6.07, 11.69, 22.39], [5.07, 14.22, 22.37], [0.02, 13.75, 18.85], [1.5, 11.16, 18.86], [6.19, 3.46, 18.85], [5.85, 13.73, 18.86], [7.36, 11.15, 18.87], [1.68, 6.02, 18.86], [2.94, 13.74, 18.85], [4.42, 11.15, 18.86], [5.99, 8.58, 18.86], [7.6, 6.03, 18.85], [3.03, 8.58, 18.87], [4.64, 6.02, 18.85], [3.26, 3.46, 18.85], [1.85, 2.61, 20.04], [1.47, 12.88, 20.05], [6.18, 5.19, 20.03], [5.85, 15.46, 20.05], [-0.0, 10.3, 20.05], [1.55, 7.74, 20.03], [4.77, 2.6, 20.05], [4.37, 12.88, 20.05], [5.86, 10.31, 20.04], [7.5, 7.76, 20.02], [2.92, 10.3, 20.05], [4.52, 7.74, 20.02], [3.21, 5.19, 20.02], [4.61, 14.11, 1.47], [0.97, 1.25, 1.49], [0.08, 3.82, 1.51], [6.46, 8.97, 1.48], [5.54, 11.55, 1.46], [1.88, 14.11, 1.48], [2.79, 3.82, 1.51], [1.91, 6.4, 1.5], [1.0, 8.98, 1.46], [0.07, 11.54, 1.46], [5.52, 3.82, 1.5], [4.63, 6.4, 1.51], [3.73, 8.97, 1.47], [2.8, 11.55, 1.46], [3.73, 12.83, 3.68], [5.54, 15.4, 3.7], [6.46, 5.11, 3.71], [5.55, 7.68, 3.7], [4.64, 10.26, 3.68], [1.0, 12.83, 3.69], [1.91, 2.54, 3.71], [1.0, 5.11, 3.7], [0.1, 7.68, 3.69], [-0.82, 10.26, 3.68], [4.64, 2.54, 3.7], [3.73, 5.11, 3.71], [2.82, 7.68, 3.69], [1.92, 10.26, 3.68], [2.85, 11.55, 5.9], [4.66, 14.12, 5.92], [5.56, 3.83, 5.95], [4.65, 6.4, 5.93], [3.76, 8.96, 5.9], [0.12, 11.54, 5.9], [1.02, 1.26, 5.93], [0.1, 3.83, 5.94], [6.48, 8.97, 5.92], [5.57, 11.54, 5.9], [1.95, 14.12, 5.92], [2.84, 3.82, 5.94], [1.93, 6.4, 5.92], [1.02, 8.97, 5.9], [2.0, 10.24, 8.07], [3.8, 12.84, 8.15], [4.68, 2.54, 8.19], [3.74, 5.11, 8.17], [2.84, 7.68, 8.12], [-0.77, 10.24, 8.09], [5.6, 15.4, 8.15], [6.46, 5.12, 8.16], [5.55, 7.69, 8.14], [4.69, 10.25, 8.1], [1.08, 12.86, 8.1], [1.95, 2.56, 8.15], [1.0, 5.11, 8.16], [0.13, 7.68, 8.11], [1.07, 8.92, 10.36], [3.04, 11.58, 10.35], [2.02, 14.11, 10.4], [2.79, 3.79, 10.39], [1.88, 6.36, 10.37], [5.68, 11.6, 10.33], [4.81, 14.18, 10.41], [5.54, 3.83, 10.41], [4.58, 6.36, 10.37], [3.75, 8.96, 10.37], [0.41, 11.46, 10.15], [0.94, 1.35, 10.3], [7.31, 6.41, 10.38], [6.44, 8.94, 10.37], [4.33, 12.88, 12.75], [5.96, 10.32, 12.74], [1.43, 12.85, 12.81], [2.97, 10.3, 12.76], [4.65, 7.76, 12.74], [6.16, 5.19, 12.73], [-0.02, 10.36, 12.74], [1.67, 7.75, 12.76], [3.26, 5.18, 12.72], [4.69, 2.59, 12.74], [0.33, 5.19, 12.74], [1.8, 2.61, 12.75], [5.73, 15.51, 12.9], [2.94, 12.01, 13.96], [4.51, 9.47, 13.91], [-0.01, 12.02, 14.03], [1.53, 9.47, 13.92], [3.16, 6.91, 13.9], [4.68, 4.33, 13.93], [5.88, 12.04, 13.93], [0.2, 6.91, 13.91], [1.76, 4.34, 13.91], [3.24, 1.73, 13.95], [6.11, 6.92, 13.91], [7.61, 4.35, 13.96], [4.31, 14.58, 13.99], [2.89, 13.75, 15.16], [4.45, 11.17, 15.13], [-0.03, 13.76, 15.18], [1.5, 11.15, 15.16], [3.07, 8.61, 15.14], [4.62, 6.06, 15.13], [5.82, 13.73, 15.16], [0.12, 8.6, 15.13], [1.69, 6.04, 15.13], [3.21, 3.47, 15.13], [6.02, 8.62, 15.13], [7.56, 6.04, 15.13], [6.13, 3.48, 15.15], [1.47, 12.88, 16.42], [3.0, 10.31, 16.4], [5.81, 15.46, 16.42], [0.06, 10.31, 16.41], [1.62, 7.74, 16.39], [3.19, 5.18, 16.38], [4.39, 12.88, 16.41], [5.94, 10.31, 16.4], [7.52, 7.75, 16.39], [1.78, 2.61, 16.4], [4.57, 7.74, 16.38], [6.12, 5.18, 16.39], [4.71, 2.6, 16.4], [1.46, 14.61, 17.67], [2.97, 12.02, 17.66], [7.63, 4.32, 17.67], [0.04, 12.02, 17.67], [1.56, 9.43, 17.65], [3.12, 6.88, 17.64], [4.39, 14.6, 17.66], [5.9, 12.01, 17.66], [7.44, 9.44, 17.65], [1.74, 4.32, 17.65], [4.5, 9.44, 17.65], [6.07, 6.88, 17.64], [4.69, 4.32, 17.65], [-0.2, 12.72, 11.48]]}, "run_times": ["search for forms and paths on the learned potential PET-MAD, 18 runs (128 to 176 atoms): 2 to 1,980 s each on 8 vCPUs (AMD EPYC, Intel Xeon).", "search for forms and paths on the learned potential PET-MAD (176 atoms): 5,651 s on 16 vCPUs (AMD EPYC).", "r²SCAN relaxations of forms, paths and saddles in the DFT code, 59 runs (175 to 176 atoms): 188 to 3,939 s each on 16 vCPUs (AMD EPYC, Intel Xeon).", "r²SCAN single point, with a search for lower electronic states, in the DFT code, 19 runs (128 to 176 atoms): 37 to 73 s each on one H100.", "PBEsol stresses of the perfect crystal, for its lattice, in the DFT code (1 atoms): 5 s on 16 vCPUs (AMD EPYC).", "PBEsol single point, with a search for lower electronic states, in the DFT code, 7 runs (128 to 176 atoms): 28 to 40 s each on one H100.", "RPBE stresses of the perfect crystal, for its lattice, in the DFT code (1 atoms): 4 s on 16 vCPUs (AMD EPYC).", "RPBE single point, with a search for lower electronic states, in the DFT code, 7 runs (128 to 176 atoms): 18 to 37 s each on one H100.", "r²SCAN single point, with a search for lower electronic states, in the DFT code (175 atoms): 56 s on one H200.", "PBEsol single point, with a search for lower electronic states, in the DFT code (175 atoms): 27 s on one H200.", "RPBE single point, with a search for lower electronic states, in the DFT code (175 atoms): 27 s on one H200.", "r²SCAN relaxations of forms, paths and saddles in the DFT code, 3 runs (128 to 129 atoms): 599 to 1,264 s each on 8 vCPUs (Intel Xeon).", "r²SCAN single point, with a search for lower electronic states, in the DFT code (128 atoms): 387 s on 16 vCPUs (AMD EPYC).", "PBEsol single point, with a search for lower electronic states, in the DFT code (128 atoms): 217 s on 16 vCPUs (AMD EPYC).", "RPBE single point, with a search for lower electronic states, in the DFT code (128 atoms): 160 s on 16 vCPUs (AMD EPYC)."]}